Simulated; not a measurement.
{"material": "P6/mmm La₁₀Si₈O₃(10-10) on C2/c SnNb₂O₆(100)", "family": "metals on semiconductors and insulators", "design": {"substrate": "SnNb2O6", "film": "La10Si8O3", "fit": 1}, "method": "One abrupt interface between two stoichiometric slabs in vacuum, at 0 K, with the film strained to the substrate. Indices are on the axes of each space group's standard setting. Each crystal was relaxed beforehand in r²SCAN+rVV10 in VASP. The learned potential PET-MAD ranked its faces and endings, and with D3 chose the arrangement, and but for magnetic metals and some other magnets set the film's thinning and inner displacements and each slab's far face, which DFT holds as they are. r²SCAN+rVV10 in our DFT code (PAW, 480 eV, dipole correction) relaxed up to 6 Å on each side of the interface, and the same atoms of each slab alone, for up to three pairs of endings. The values are those of the pair with the highest work of separation less the cost of its two cuts, which is the potential's less what the bare slabs gain in DFT. Band edges are those of the unstrained bulk crystals in HSE06, plus any spin–orbit shift from r²SCAN in VASP, lined up by the atoms' potentials in each slab's middle, and followed to the interface along any field there.", "check_against_measurements": {"summary": "The barriers were compared with published measurements on 249 pairs, whatever face was measured and with a pair's two barriers related by its measured gap, and were 0.45 eV off for electrons and 0.53 for holes (root mean square), with the largest misses on wide gaps. Their differences between two substrates under one metal beat predicting none, though for electrons only narrowly without the gaps of over 5 eV, but those between two metals on one substrate didn't: they were 0.44 eV off against 0.38, though 70% of those measured at 0.2 eV or more had the right sign. The works were compared with those of 62 pairs, mostly from liquid drops on ceramics or glass and then raised by 28% (the median by which the solid metals' calculated surface energies exceed their liquids' measured surface tensions), and were 0.76 J/m² too high on average, most of all on nitrides, SiC and diamond, and their differences were worse than predicting none (1.04 against 0.54 J/m²). The dipole is unchecked. Where two metals' barriers were calculated to differ by 0.65 eV or more, the measured difference was typically a third of that, so a ranking of metals is the calculation's, and may not hold in real contacts. The 25 electron barriers that were calculated at 0.6 eV or less, with 1.5 eV or more for holes, were 0.5 eV too low on average. About a fifth of the library was added after this comparison: most of its magnets, ordered alloys and semimetals, every crystal of over 24 atoms, and those with Pr, Nd or a noble gas. Eleven electron barriers with those metals, seven of them Cr's, were then 0.77 eV off, or 0.43 without Cr on BN, which was 2.2 eV too low. Three more were stopped unfinished.", "properties": {"electron barrier": {"bar": "missed, with an error in a change of substrate of 0.63 eV, against a bar of 0.40 and 1.31 for predicting no change", "least_change_taken_as_resolved": "0.65 eV"}, "hole barrier": {"bar": "missed, with an error in a change of substrate of 0.80 eV, against a bar of 0.40 and 1.71 for predicting no change", "least_change_taken_as_resolved": "0.8 eV"}}, "failed": {"a barrier's change between two metals on one substrate": "an error of 0.44 eV, against a bar of 0.40 and 0.38 for predicting no change", "work of separation": "an error in a change of 1.04 J/m², against a bar of 0.45 and 0.54 for predicting no change"}}, "known_limit": "Against measurements of liquid metals on crystals with a gap, this method's works of separation did worse than predicting no change. They are those of ideal, clean faces, and can be many times the measured ones, above all on diamond, SiC and nitrides. Our DFT code often warns that a k-mesh, which is shifted off Γ, lacks the crystal's symmetry. For 107 bulk crystals with that warning, the HSE06 gaps were within 0.1 eV of VASP's. Its effect on the slabs is untested.", "warnings": ["Nothing tests how far the two crystals would react in time, or whether this interface could be grown. Other faces, endings or oxygen contents can give very different values."], "caution": "Some of these results are doubtful; see the notes after them.", "substrate": {"formula": "SnNb2O6", "space_group": "C2/c", "lattice_lengths_A": [17.081, 4.876, 5.55], "face": "(100)", "cells_in_the_ending": 1, "outer_planes_before_relaxing": "Sn, O₂ at 1.2 Å, O₂ at 2.4 Å, Nb₂ at 2.9 Å (the cut goes through a plane of Sn₂, and leaves it partly filled, with Sn)", "on_the_relaxed_bare_face": "each element's outermost atom lies at a depth of 0.0 Å for Sn, 0.8 Å for O and 2.4 Å for Nb", "hse06_gap_eV": 2.48, "r2scan_rvv10_gap_without_spin_orbit_coupling_eV": 1.91, "spin_orbit_coupling_included": true, "bare_ionisation_energy_eV": 5.57, "bare_electron_affinity_eV": 3.09}, "film": {"formula": "La10Si8O3", "space_group": "P6/mmm", "lattice_lengths_A": [10.943, 10.943, 4.663], "face": "(10-10)", "cells_in_the_ending": 1, "outer_planes_before_relaxing": "LaO, La at 0.8 Å, Si at 1.6 Å, La₂Si₂ at 2.7 Å (the cut goes through a plane of La₂O₂, and leaves it partly filled, with LaO)", "on_the_relaxed_bare_face": "each element's outermost atom lies at a depth of 0.0 Å for La, 0.3 Å for O and 1.7 Å for Si", "note": "The lattice lengths are the unstrained crystal's, and the bare levels the strained film's.", "bare_work_function_eV": 2.36}, "fit": "1 cell of La₁₀Si₈O₃(10-10) on 2 of SnNb₂O₆(100), with [0001] along [010], in 54.1 Å² and 150 atoms; the film is strained by +4.6% and +1.4% in the plane and −2.2% along its normal", "values": {"electron_barrier_eV": 0.59, "hole_barrier_eV": 1.89, "work_of_separation_J_per_m2": 2.53, "shortest_distance_across_A": 2.34, "interface_dipole_eV": -1.32}, "standard_errors": {}, "definitions": {"electron_barrier_eV": "The substrate's conduction edge less the Fermi level.", "hole_barrier_eV": "The Fermi level less the substrate's valence edge.", "work_of_separation_J_per_m2": "The energy to part the interface into two relaxed slabs, with the film still strained.", "shortest_distance_across_A": "The shortest distance between an atom of the substrate and one of the film.", "interface_dipole_eV": "How far joining raises the film's levels against the substrate's, from where a common vacuum level puts them."}, "search": ["the learned potential PET-MAD, with D3's dispersion, relaxed 32 placings of 3 pairs of endings, and has a work of separation of 2.71 J/m² for this one", "SnNb₂O₆ ends, before relaxing and in one cell of its face, in Sn, O₂ at 1.2 Å, O₂ at 2.4 Å, Nb₂ at 2.9 Å (the cut goes through a plane of Sn₂, and leaves it partly filled, with Sn)", "La₁₀Si₈O₃ ends, before relaxing and in one cell of its face, in LaO, La at 0.8 Å, Si at 1.6 Å, La₂Si₂ at 2.7 Å (the cut goes through a plane of La₂O₂, and leaves it partly filled, with LaO)"], "other_endings": ["in the same DFT with La₁₀Si₈O₃ ending in La₂Si₂, Si at 1.2 Å, La at 2.0 Å, La₂O₂ at 2.7 Å, which ranks 0.22 J/m² behind: electron barrier 0.41 eV, hole barrier 2.07 eV, dipole −0.54 eV and work of separation 2.31 J/m², with a bare work function of 2.96 eV for La₁₀Si₈O₃ and La–O nearest across (its joined cell's furthest atom, of La, moved 3.52 Å; less sure, for a rearranged joined cell and the start of a reaction or of mixing)", "in the same DFT with La₁₀Si₈O₃ ending in La₂Si₂O, La₂Si₂ at 2.0 Å, which ranks 1.48 J/m² behind: electron barrier 0.34 eV, hole barrier 2.14 eV, dipole −0.25 eV and work of separation 1.07 J/m², with a bare work function of 3.18 eV for La₁₀Si₈O₃ and La–O nearest across (its joined cell's furthest atom, of La, moved 1.31 Å; less sure, for charge in r²SCAN's own bands, a rearranged joined cell and the start of a reaction or of mixing)"], "bonding": "shortest distance across 2.34 Å (La–O, the film's atom first); contacts within 1.17 times their covalent radii and 0.7 Å of both atoms' shortest: La–O 20.3 per nm² at 2.34–3.01 Å, Si–Sn 5.5 per nm² at 2.77–2.91 Å, La–Sn 3.7 per nm² at 3.35–3.43 Å", "structure": {"cell_A": [[4.876, 0.0, 0.0], [0.0, 11.101, 0.0], [0.0, 0.0, 57.6]], "symbols": "Sn O O O O Nb Nb O O O O Nb Nb O O O O Sn Sn O O O O Nb Nb O O O O Nb Nb O O O O Sn Sn O O O O Nb Nb O O O O Nb Nb O O O O Sn Sn O O O O Nb Nb O O O O Nb Nb O O O O Sn Sn O O O O Nb Nb O O O O Nb Nb O O O O Sn Sn O O O O Nb Nb O O O O Nb Nb O O O O Sn La O La Si Si Si La La La La Si Si O La La Si Si Si La La La O O La Si Si Si La La La La Si Si O La La Si Si Si La La O", "substrate_atoms": 108, "positions_from_the_learned_potential_A": [[1.0, 0.71, 6.77], [1.97, 4.57, 7.54], [2.61, 1.7, 7.66], [0.11, 2.81, 8.71], [4.8, 5.7, 8.62], [1.27, 4.15, 9.18], [3.53, 1.46, 9.21], [2.19, 0.39, 10.1], [2.71, 3.18, 10.07], [0.25, 4.39, 11.08], [4.6, 1.6, 11.14], [1.17, 0.62, 11.98], [3.71, 3.4, 11.98], [2.24, 2.05, 12.44], [2.64, 4.83, 12.44], [0.39, 0.19, 13.64], [4.49, 2.97, 13.64], [3.74, 1.09, 14.87], [1.14, 3.86, 14.87], [4.49, 4.76, 16.11], [0.39, 1.98, 16.11], [2.64, 2.9, 17.31], [2.24, 0.12, 17.31], [3.71, 4.33, 17.77], [1.17, 1.55, 17.77], [4.57, 0.59, 18.62], [0.31, 3.37, 18.62], [2.75, 4.51, 19.67], [2.13, 1.73, 19.67], [3.61, 0.77, 20.52], [1.27, 3.55, 20.52], [4.67, 2.2, 20.98], [0.2, 4.98, 20.98], [2.83, 0.34, 22.17], [2.05, 3.12, 22.17], [1.3, 1.24, 23.41], [3.58, 4.01, 23.41], [2.05, 4.91, 24.65], [2.83, 2.13, 24.65], [0.2, 3.05, 25.85], [4.67, 0.27, 25.85], [1.26, 4.5, 26.28], [3.62, 1.71, 26.27], [2.14, 0.75, 27.15], [2.72, 3.5, 27.2], [0.31, 4.66, 28.23], [4.53, 1.89, 28.24], [1.15, 0.91, 29.0], [3.74, 3.7, 29.01], [2.19, 2.38, 29.66], [2.62, 5.1, 29.57], [0.61, 0.55, 30.71], [4.3, 3.23, 30.77], [4.09, 7.04, 32.88], [1.0, 6.26, 6.77], [1.97, 10.12, 7.54], [2.61, 7.25, 7.66], [0.11, 8.36, 8.71], [4.8, 0.15, 8.62], [1.27, 9.7, 9.18], [3.53, 7.01, 9.21], [2.19, 5.94, 10.1], [2.71, 8.73, 10.07], [0.25, 9.94, 11.08], [4.6, 7.15, 11.14], [1.17, 6.17, 11.98], [3.71, 8.95, 11.98], [2.24, 7.6, 12.44], [2.64, 10.38, 12.44], [0.39, 5.74, 13.64], [4.49, 8.52, 13.64], [3.74, 6.64, 14.87], [1.14, 9.41, 14.87], [4.49, 10.31, 16.11], [0.39, 7.53, 16.11], [2.64, 8.45, 17.31], [2.24, 5.67, 17.31], [3.71, 9.88, 17.77], [1.17, 7.1, 17.77], [4.57, 6.14, 18.62], [0.31, 8.92, 18.62], [2.75, 10.06, 19.67], [2.13, 7.28, 19.67], [3.61, 6.32, 20.52], [1.27, 9.1, 20.52], [4.67, 7.75, 20.98], [0.2, 10.53, 20.98], [2.83, 5.89, 22.17], [2.05, 8.67, 22.17], [1.3, 6.79, 23.41], [3.58, 9.56, 23.41], [2.05, 10.46, 24.65], [2.83, 7.68, 24.65], [0.2, 8.6, 25.85], [4.67, 5.82, 25.85], [1.28, 10.03, 26.29], [3.61, 7.28, 26.28], [2.15, 6.28, 27.18], [2.72, 9.04, 27.18], [0.35, 10.23, 28.21], [4.55, 7.47, 28.25], [1.2, 6.53, 29.06], [3.77, 9.22, 29.09], [2.17, 8.0, 29.78], [2.78, 10.78, 29.51], [0.4, 6.0, 30.6], [4.58, 9.08, 30.7], [1.53, 8.72, 31.91], [4.1, 7.48, 50.83], [1.69, 6.94, 50.65], [1.68, 4.7, 50.05], [4.1, 9.87, 49.21], [4.12, 5.64, 48.36], [4.11, 3.23, 48.5], [1.68, 0.76, 48.26], [1.67, 7.93, 48.22], [1.67, 4.39, 46.34], [4.11, 9.99, 46.22], [4.11, 6.87, 46.28], [4.12, 2.04, 46.4], [1.67, 10.2, 46.34], [1.67, 7.86, 44.37], [1.67, 0.94, 44.37], [4.11, 3.21, 44.3], [4.11, 5.58, 44.3], [4.11, 9.95, 43.2], [1.67, 4.4, 42.42], [4.11, 1.62, 41.69], [4.11, 7.18, 41.69], [1.67, 1.62, 41.68], [1.67, 7.18, 41.69], [1.67, 9.95, 40.96], [4.11, 4.4, 40.18], [4.11, 0.04, 39.08], [4.11, 8.76, 39.08], [1.67, 6.49, 39.02], [1.67, 2.31, 39.02], [1.67, 9.95, 36.95], [4.11, 4.36, 37.14], [4.1, 1.19, 36.97], [4.13, 7.53, 37.08], [1.68, 4.44, 37.39], [1.69, 2.26, 34.91], [1.68, 6.48, 35.13], [4.08, 8.74, 35.08], [4.12, 11.1, 34.92], [4.18, 4.71, 34.18], [3.32, 0.82, 31.55], [1.53, 4.13, 31.55], [1.93, 2.18, 32.76]], "relaxed_positions_A": [[1.0, 0.71, 6.77], [1.97, 4.57, 7.54], [2.61, 1.7, 7.66], [0.11, 2.81, 8.71], [4.8, 5.7, 8.62], [1.27, 4.15, 9.18], [3.53, 1.46, 9.21], [2.19, 0.39, 10.1], [2.71, 3.18, 10.07], [0.25, 4.39, 11.08], [4.6, 1.6, 11.14], [1.17, 0.62, 11.98], [3.71, 3.4, 11.98], [2.24, 2.05, 12.44], [2.64, 4.83, 12.44], [0.39, 0.19, 13.64], [4.49, 2.97, 13.64], [3.74, 1.09, 14.87], [1.14, 3.86, 14.87], [4.49, 4.76, 16.11], [0.39, 1.98, 16.11], [2.64, 2.9, 17.31], [2.24, 0.12, 17.31], [3.71, 4.33, 17.77], [1.17, 1.55, 17.77], [4.57, 0.59, 18.62], [0.31, 3.37, 18.62], [2.75, 4.51, 19.67], [2.13, 1.73, 19.67], [3.61, 0.77, 20.52], [1.27, 3.55, 20.52], [4.67, 2.2, 20.98], [0.2, 4.98, 20.98], [2.83, 0.34, 22.17], [2.05, 3.12, 22.17], [1.3, 1.24, 23.41], [3.58, 4.01, 23.41], [2.05, 4.91, 24.65], [2.83, 2.13, 24.65], [0.2, 3.05, 25.85], [4.67, 0.27, 25.85], [1.27, 4.49, 26.3], [3.62, 1.69, 26.28], [2.13, 0.76, 27.12], [2.72, 3.51, 27.17], [0.32, 4.64, 28.23], [4.53, 1.87, 28.22], [1.15, 0.86, 29.0], [3.75, 3.66, 29.01], [2.18, 2.38, 29.6], [2.63, 5.08, 29.57], [0.64, 0.56, 30.73], [4.32, 3.22, 30.74], [4.19, 6.83, 32.65], [1.0, 6.26, 6.77], [1.97, 10.12, 7.54], [2.61, 7.25, 7.66], [0.11, 8.36, 8.71], [4.8, 0.15, 8.62], [1.27, 9.7, 9.18], [3.53, 7.01, 9.21], [2.19, 5.94, 10.1], [2.71, 8.73, 10.07], [0.25, 9.94, 11.08], [4.6, 7.15, 11.14], [1.17, 6.17, 11.98], [3.71, 8.95, 11.98], [2.24, 7.6, 12.44], [2.64, 10.38, 12.44], [0.39, 5.74, 13.64], [4.49, 8.52, 13.64], [3.74, 6.64, 14.87], [1.14, 9.41, 14.87], [4.49, 10.31, 16.11], [0.39, 7.53, 16.11], [2.64, 8.45, 17.31], [2.24, 5.67, 17.31], [3.71, 9.88, 17.77], [1.17, 7.1, 17.77], [4.57, 6.14, 18.62], [0.31, 8.92, 18.62], [2.75, 10.06, 19.67], [2.13, 7.28, 19.67], [3.61, 6.32, 20.52], [1.27, 9.1, 20.52], [4.67, 7.75, 20.98], [0.2, 10.53, 20.98], [2.83, 5.89, 22.17], [2.05, 8.67, 22.17], [1.3, 6.79, 23.41], [3.58, 9.56, 23.41], [2.05, 10.46, 24.65], [2.83, 7.68, 24.65], [0.2, 8.6, 25.85], [4.67, 5.82, 25.85], [1.3, 10.01, 26.32], [3.61, 7.28, 26.3], [2.16, 6.28, 27.17], [2.74, 9.05, 27.13], [0.38, 10.2, 28.24], [4.58, 7.46, 28.26], [1.2, 6.49, 29.1], [3.76, 9.16, 29.18], [2.22, 7.94, 29.56], [2.78, 10.78, 29.44], [0.43, 6.0, 30.7], [4.33, 9.2, 30.85], [1.68, 9.5, 33.83], [4.17, 7.35, 50.88], [1.76, 6.81, 50.7], [1.74, 4.57, 50.1], [4.17, 9.74, 49.26], [4.18, 5.51, 48.4], [4.18, 3.1, 48.55], [1.74, 0.63, 48.31], [1.74, 7.8, 48.26], [1.74, 4.26, 46.39], [4.17, 9.86, 46.26], [4.18, 6.75, 46.33], [4.18, 1.91, 46.45], [1.74, 10.07, 46.38], [1.74, 7.73, 44.41], [1.74, 0.81, 44.42], [4.18, 3.08, 44.34], [4.18, 5.46, 44.35], [4.18, 9.82, 43.25], [1.74, 4.27, 42.47], [4.18, 1.49, 41.74], [4.18, 7.05, 41.74], [1.74, 1.5, 41.73], [1.74, 7.05, 41.74], [1.74, 9.82, 41.01], [4.18, 4.27, 40.23], [4.17, -0.09, 39.13], [4.18, 8.63, 39.13], [1.74, 6.36, 39.06], [1.74, 2.18, 39.06], [1.72, 9.83, 37.16], [4.18, 4.21, 37.14], [4.18, 1.07, 37.05], [4.18, 7.38, 37.14], [1.75, 4.32, 37.45], [1.77, 2.07, 34.89], [1.74, 6.34, 35.16], [4.14, 8.55, 35.07], [4.17, 10.94, 34.97], [4.27, 4.53, 34.19], [3.35, 0.51, 31.58], [1.58, 3.99, 31.54], [2.08, 2.07, 32.76]], "largest_force_eV_per_A": 0.069}, "notes_on_the_results": {"warnings": ["SnNb₂O₆'s bare levels, and so the dipole, are those of its partly filled plane, and may be far from a real surface's. So may the line-up, where the crystals hardly bond.", "The joined cell has rearranged, moving an atom of Sn in SnNb₂O₆ by 3.3 Å and an atom of La in La₁₀Si₈O₃ by 3.5 Å, and another search could end elsewhere.", "The crystals have begun to react or mix, and the values include that. These atoms have lost at least half of their shortest bonds to their own crystal, and are bonded to the other: 1 O of SnNb₂O₆ (from Sn to La), 2 Sn of SnNb₂O₆ (from O to Si), 1 La of La₁₀Si₈O₃ (from Si to O) and 1 La of La₁₀Si₈O₃ (from O to O)."]}, "run_times": ["structure search with the learned potential PET-MAD and D3 (150 atoms): 602 s on 16 vCPUs (AMD EPYC).", "r²SCAN+rVV10 potentials and edges of a bulk crystal in our DFT code (18 atoms): 25 s on 16 vCPUs (Intel Xeon).", "HSE06 band edges of a bulk crystal in our DFT code (18 atoms): 12 s on 60 vCPUs (AMD EPYC).", "r²SCAN+rVV10 relaxation of a slab in our DFT code, 7 runs (42 to 150 atoms): 62 to 3,662 s each on 16 vCPUs (AMD EPYC, Intel Xeon).", "r²SCAN+rVV10 single point of a slab in our DFT code, 3 runs (150 atoms): 284 to 329 s each on 60 vCPUs (Intel Xeon).", "r²SCAN+rVV10 single point of a slab in our DFT code, 3 runs (42 to 108 atoms): 57 to 261 s each on 16 vCPUs (AMD EPYC, Intel Xeon).", "r²SCAN+rVV10 relaxation of a slab in our DFT code (42 atoms): 379 s on 16 vCPUs (AMD EPYC).", "r²SCAN+rVV10 single point of a slab in our DFT code (42 atoms): 288 s on 16 vCPUs (AMD EPYC)."]}